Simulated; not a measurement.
{"series": "Ideal strengths of rock-salt ZrN", "what_changes": "the load", "about": "These values are gathered from the members' own records, and the series may have further members that aren't given here. A pair of members is compared in the methods that have both. The methods disagree on it if two put it in opposite orders, each by more than any stated margin, and it's otherwise too close to tell if one is within that margin. Signs are counted likewise. A percentage is null where the mean size is within the margin. Agreement between methods doesn't show that they're right.", "quantities": [{"quantity": "the peak stress, in GPa", "methods_and_checks": [{"for": ["tension along [1 0 0]", "tension along [1 1 0]", "tension along [1 1 1]", "tension along [2 1 0]", "tension along [2 1 1]", "tension along [2 2 1]"], "about": "The ideal strength is the first peak of the true stress against the engineering strain, along a path that keeps the cell's periodicity and the symmetry that the load leaves. It is an upper bound for a crystal with no defects, and real ones usually fail far below it. Each functional followed its own path in VASP 6.6.1 (a patched build). On the cases calculated so far, the main method missed its check against published measurements, most of them taken from abstracts or at second hand: the limit in tension should be at least the strength of the best whiskers, nanowires and sheets, and was 2.4 times that at the median of 31 axes. But it was over 10% below in 5, mostly fcc metals along [1 1 0], whose measurements are themselves doubtful. Over all, the order was right in 84% of the pairs whose measurements differ by over 30%."}, {"for": ["compression along [1 0 0]", "compression along [1 1 0]", "compression along [1 1 1]", "uniaxial strain normal to (1 0 0)", "uniaxial strain normal to (1 1 0)", "uniaxial strain normal to (1 1 1)", "biaxial tension in (1 0 0)", "biaxial tension in (1 1 0)", "biaxial tension in (1 1 1)", "hydrostatic tension"], "about": "The ideal strength is the first peak of the true stress against the engineering strain, along a path that keeps the cell's periodicity and the symmetry that the load leaves. It is an upper bound for a crystal with no defects, and real ones usually fail far below it. Each functional followed its own path in VASP 6.6.1 (a patched build). Values of this sort haven't been checked against measurements."}, {"for": ["shear on (0 0 1) along [1 0 0]", "shear on (0 0 1) along [1 1 0]", "shear on (1 1 0) along [0 0 1]", "shear on (1 1 0) along [1 -1 0]", "shear on (1 1 1) along [-1 -1 2]", "shear on (1 1 1) along [1 -1 0]", "shear on (1 1 1) along [1 1 -2]"], "about": "The ideal strength is the first peak of the true stress against the engineering strain, along a path that keeps the cell's periodicity and the symmetry that the load leaves. It is an upper bound for a crystal with no defects, and real ones usually fail far below it. Each functional followed its own path in VASP 6.6.1 (a patched build). On the cases calculated so far, the main method missed its check against published measurements, most of them taken from abstracts or at second hand: a crystal's lowest limit in shear differed from the stress at an indenter's first pop-in by 38% (1.9 GPa) at the median of 22 crystals, and was the higher in 12, and the order was right in 83% of the pairs whose measurements differ by over 30%."}], "members": [{"member": "tension along [1 0 0]", "note": "In r²SCAN the path becomes unstable at about 9.5% strain and 28.3 GPa, which is 94% of its highest stress, by a soft phonon at q = (1, 0, 0). Beyond that the crystal would leave this path. It may fail there, or turn into a less symmetric form that carries more, which wasn't followed.", "r2SCAN": 30.1, "PBEsol": 31.5, "RPBE": 25.4}, {"member": "tension along [1 1 0]", "note": "In r²SCAN the path becomes unstable at about 20.7% strain and 43.1 GPa, which is 94% of its highest stress, by a soft phonon at q = (0.5, -0.5, 0). Beyond that the crystal would leave this path. It may fail there, or turn into a less symmetric form that carries more, which wasn't followed.", "r2SCAN": 45.8, "PBEsol": 49.4, "RPBE": 40.5}, {"member": "tension along [1 1 1]", "note": "In r²SCAN the path becomes unstable at about 19.0% strain and 58.8 GPa, which is 62% of its highest stress, by a soft phonon at q = (0.5, 0.5, 0). Beyond that the crystal would leave this path. It may fail there, or turn into a less symmetric form that carries more, which wasn't followed.", "r2SCAN": 94.1, "PBEsol": 93.3, "RPBE": 82.4}, {"member": "tension along [2 1 0]", "r2SCAN": 32.1, "PBEsol": 33.9, "RPBE": 27.6}, {"member": "tension along [2 1 1]", "r2SCAN": 35.1, "PBEsol": 37.0, "RPBE": 30.5}, {"member": "tension along [2 2 1]", "r2SCAN": 49.5, "PBEsol": 52.8, "RPBE": 43.6}, {"member": "compression along [1 0 0]", "note": "In r²SCAN the path becomes unstable at about 12.1% strain and 124.8 GPa, which is 35% of its highest stress, by a soft phonon at q = (0, 0.5, -0.5). Beyond that the crystal would leave this path. It may fail there, or turn into a less symmetric form that carries more, which wasn't followed.", "r2SCAN": 359.6, "PBEsol": 358.2, "RPBE": 313.9}, {"member": "compression along [1 1 0]", "note": "In r²SCAN the path becomes unstable at about 20.4% strain and 108.0 GPa, which is 68% of its highest stress, by a long elastic wave that runs along about (0, 0, 1) in x, y and z and moves the atoms along (1, 0, 0). Beyond that the crystal would leave this path. It may fail there, or turn into a less symmetric form that carries more, which wasn't followed. In r²SCAN there is no peak. The stress hadn't clearly fallen at a strain of 30.0%, where the path was ended. Its highest was 158.2 GPa. In PBEsol there is no peak. The stress hadn't clearly fallen at a strain of 30.0%, where the path was ended. Its highest was 162.6 GPa. In RPBE there is no peak. The stress hadn't clearly fallen at a strain of 30.0%, where the path was ended. Its highest was 150.7 GPa."}, {"member": "compression along [1 1 1]", "r2SCAN": 55.3, "PBEsol": 53.9, "RPBE": 52.1}, {"member": "shear on (0 0 1) along [1 0 0]", "r2SCAN": 31.9, "PBEsol": 33.4, "RPBE": 28.5}, {"member": "shear on (0 0 1) along [1 1 0]", "r2SCAN": 29.6, "PBEsol": 30.1, "RPBE": 26.8}, {"member": "shear on (1 1 0) along [0 0 1]", "note": "In r²SCAN the path becomes unstable at about 34.5% strain and 47.6 GPa, which is 92% of its highest stress, by a soft phonon at q = (0.5, -0.5, 0). Beyond that the crystal would leave this path. It may fail there, or turn into a less symmetric form that carries more, which wasn't followed.", "r2SCAN": 51.7, "PBEsol": 50.2, "RPBE": 47.4}, {"member": "shear on (1 1 0) along [1 -1 0]", "note": "In r²SCAN the path becomes unstable at about 12.0% strain and 22.5 GPa, which is 85% of its highest stress, by a soft phonon at q = (1, 0, 0). Beyond that the crystal would leave this path. It may fail there, or turn into a less symmetric form that carries more, which wasn't followed.", "r2SCAN": 26.3, "PBEsol": 27.9, "RPBE": 22.4}, {"member": "shear on (1 1 1) along [-1 -1 2]", "note": "In r²SCAN the path becomes unstable at about 19.9% strain and 25.7 GPa, which is 97% of its highest stress, by a soft phonon at q = (0.5, 0, 0.5). Beyond that the crystal would leave this path. It may fail there, or turn into a less symmetric form that carries more, which wasn't followed.", "r2SCAN": 26.4, "PBEsol": 27.8, "RPBE": 22.7}, {"member": "shear on (1 1 1) along [1 -1 0]", "r2SCAN": 29.2, "PBEsol": 31.0, "RPBE": 25.2}, {"member": "shear on (1 1 1) along [1 1 -2]", "note": "In r²SCAN the path becomes unstable at about 26.3% strain and 36.2 GPa, which is 88% of its highest stress, by a soft phonon at q = (0.5, -0.5, 0). Beyond that the crystal would leave this path. It may fail there, or turn into a less symmetric form that carries more, which wasn't followed.", "r2SCAN": 40.9, "PBEsol": 44.2, "RPBE": 35.9}, {"member": "uniaxial strain normal to (1 0 0)", "note": "In r²SCAN the path becomes unstable at about 10.7% strain and 31.2 GPa, which is 95% of its highest stress, by a soft phonon at q = (1, 0, 0). Beyond that the crystal would leave this path. It may fail there, or turn into a less symmetric form that carries more, which wasn't followed.", "r2SCAN": 32.7, "PBEsol": 34.1, "RPBE": 28.2}, {"member": "uniaxial strain normal to (1 1 0)", "note": "In r²SCAN the path becomes unstable at about 15.2% strain and 42.1 GPa, which is 87% of its highest stress, by a soft phonon at q = (0.5, -0.5, 0). Beyond that the crystal would leave this path. It may fail there, or turn into a less symmetric form that carries more, which wasn't followed.", "r2SCAN": 48.4, "PBEsol": 50.7, "RPBE": 43.4}, {"member": "uniaxial strain normal to (1 1 1)", "note": "In r²SCAN the path becomes unstable at about 16.2% strain and 51.7 GPa, which is 60% of its highest stress, by a soft phonon at q = (0, 0.5, -0.5). Beyond that the crystal would leave this path. It may fail there, or turn into a less symmetric form that carries more, which wasn't followed.", "r2SCAN": 86.4, "PBEsol": 85.2, "RPBE": 75.8}, {"member": "biaxial tension in (1 0 0)", "note": "In r²SCAN the path becomes unstable at about 8.0% strain and 29.7 GPa, which is 85% of its highest stress, by a soft phonon at q = (0, 0.5, -0.5). Beyond that the crystal would leave this path. It may fail there, or turn into a less symmetric form that carries more, which wasn't followed.", "r2SCAN": 35.0, "PBEsol": 36.4, "RPBE": 30.3}, {"member": "biaxial tension in (1 1 0)", "note": "In r²SCAN the path becomes unstable at about 9.8% strain and 36.2 GPa, which is 70% of its highest stress, by a soft phonon at q = (0, 0.5, -0.5). Beyond that the crystal would leave this path. It may fail there, or turn into a less symmetric form that carries more, which wasn't followed.", "r2SCAN": 51.5, "PBEsol": 52.1, "RPBE": 45.7}, {"member": "biaxial tension in (1 1 1)", "note": "In r²SCAN the path becomes unstable at about 11.2% strain and 38.8 GPa, which is 83% of its highest stress, by a soft phonon at q = (0, 0.5, -0.5). Beyond that the crystal would leave this path. It may fail there, or turn into a less symmetric form that carries more, which wasn't followed.", "r2SCAN": 46.8, "PBEsol": 46.1, "RPBE": 42.2}, {"member": "hydrostatic tension", "note": "In r²SCAN the path becomes unstable at about 6.8% strain and 33.7 GPa, which is 76% of its highest stress, by a soft phonon at q = (0, 0.5, -0.5). Beyond that the crystal would leave this path. It may fail there, or turn into a less symmetric form that carries more, which wasn't followed.", "r2SCAN": 44.3, "PBEsol": 44.8, "RPBE": 39.2}], "agreement": {"margin": 0.2, "all methods": {"on_each_member's_sign": {"agree": 22, "disagree": 0}, "on_each_pair's_order": {"agree": 217, "disagree": 9, "too_close_to_tell": 5}}, "PBEsol against r2SCAN": {"on_each_member's_sign": {"agree": 22, "disagree": 0}, "on_each_pair's_order": {"agree": 221, "disagree": 5, "too_close_to_tell": 5}, "mean_difference": 0.968, "mean_absolute_difference_as_percent_of_the_mean_size": 2.8, "mean_absolute_difference_in_changes_between_members_as_percent_of_their_mean_size": 4.0}, "RPBE against r2SCAN": {"on_each_member's_sign": {"agree": 22, "disagree": 0}, "on_each_pair's_order": {"agree": 223, "disagree": 2, "too_close_to_tell": 6}, "mean_difference": -6.95, "mean_absolute_difference_as_percent_of_the_mean_size": 11.9, "mean_absolute_difference_in_changes_between_members_as_percent_of_their_mean_size": 12.1}}}, {"quantity": "the strain at the peak, in per cent", "methods_and_checks": [{"for": ["tension along [1 0 0]", "tension along [1 1 0]", "tension along [1 1 1]", "tension along [2 1 0]", "tension along [2 1 1]", "tension along [2 2 1]"], "about": "The ideal strength is the first peak of the true stress against the engineering strain, along a path that keeps the cell's periodicity and the symmetry that the load leaves. It is an upper bound for a crystal with no defects, and real ones usually fail far below it. Each functional followed its own path in VASP 6.6.1 (a patched build). On the cases calculated so far, the main method missed its check against published measurements, most of them taken from abstracts or at second hand: the limit in tension should be at least the strength of the best whiskers, nanowires and sheets, and was 2.4 times that at the median of 31 axes. But it was over 10% below in 5, mostly fcc metals along [1 1 0], whose measurements are themselves doubtful. Over all, the order was right in 84% of the pairs whose measurements differ by over 30%."}, {"for": ["compression along [1 0 0]", "compression along [1 1 0]", "compression along [1 1 1]", "uniaxial strain normal to (1 0 0)", "uniaxial strain normal to (1 1 0)", "uniaxial strain normal to (1 1 1)", "biaxial tension in (1 0 0)", "biaxial tension in (1 1 0)", "biaxial tension in (1 1 1)", "hydrostatic tension"], "about": "The ideal strength is the first peak of the true stress against the engineering strain, along a path that keeps the cell's periodicity and the symmetry that the load leaves. It is an upper bound for a crystal with no defects, and real ones usually fail far below it. Each functional followed its own path in VASP 6.6.1 (a patched build). Values of this sort haven't been checked against measurements."}, {"for": ["shear on (0 0 1) along [1 0 0]", "shear on (0 0 1) along [1 1 0]", "shear on (1 1 0) along [0 0 1]", "shear on (1 1 0) along [1 -1 0]", "shear on (1 1 1) along [-1 -1 2]", "shear on (1 1 1) along [1 -1 0]", "shear on (1 1 1) along [1 1 -2]"], "about": "The ideal strength is the first peak of the true stress against the engineering strain, along a path that keeps the cell's periodicity and the symmetry that the load leaves. It is an upper bound for a crystal with no defects, and real ones usually fail far below it. Each functional followed its own path in VASP 6.6.1 (a patched build). On the cases calculated so far, the main method missed its check against published measurements, most of them taken from abstracts or at second hand: a crystal's lowest limit in shear differed from the stress at an indenter's first pop-in by 38% (1.9 GPa) at the median of 22 crystals, and was the higher in 12, and the order was right in 83% of the pairs whose measurements differ by over 30%."}], "members": [{"member": "tension along [1 0 0]", "note": "In r²SCAN the path becomes unstable at about 9.5% strain and 28.3 GPa, which is 94% of its highest stress, by a soft phonon at q = (1, 0, 0). Beyond that the crystal would leave this path. It may fail there, or turn into a less symmetric form that carries more, which wasn't followed.", "r2SCAN": 12.5, "PBEsol": 12.5, "RPBE": 12.5}, {"member": "tension along [1 1 0]", "note": "In r²SCAN the path becomes unstable at about 20.7% strain and 43.1 GPa, which is 94% of its highest stress, by a soft phonon at q = (0.5, -0.5, 0). Beyond that the crystal would leave this path. It may fail there, or turn into a less symmetric form that carries more, which wasn't followed.", "r2SCAN": 37.5, "PBEsol": 37.5, "RPBE": 30.0}, {"member": "tension along [1 1 1]", "note": "In r²SCAN the path becomes unstable at about 19.0% strain and 58.8 GPa, which is 62% of its highest stress, by a soft phonon at q = (0.5, 0.5, 0). Beyond that the crystal would leave this path. It may fail there, or turn into a less symmetric form that carries more, which wasn't followed.", "r2SCAN": 42.5, "PBEsol": 42.5, "RPBE": 42.5}, {"member": "tension along [2 1 0]", "r2SCAN": 15.0, "PBEsol": 16.2, "RPBE": 15.0}, {"member": "tension along [2 1 1]", "r2SCAN": 16.0, "PBEsol": 17.5, "RPBE": 15.0}, {"member": "tension along [2 2 1]", "r2SCAN": 30.0, "PBEsol": 32.5, "RPBE": 30.0}, {"member": "compression along [1 0 0]", "note": "In r²SCAN the path becomes unstable at about 12.1% strain and 124.8 GPa, which is 35% of its highest stress, by a soft phonon at q = (0, 0.5, -0.5). Beyond that the crystal would leave this path. It may fail there, or turn into a less symmetric form that carries more, which wasn't followed.", "r2SCAN": 23.5, "PBEsol": 24.0, "RPBE": 22.8}, {"member": "compression along [1 1 0]", "note": "In r²SCAN the path becomes unstable at about 20.4% strain and 108.0 GPa, which is 68% of its highest stress, by a long elastic wave that runs along about (0, 0, 1) in x, y and z and moves the atoms along (1, 0, 0). Beyond that the crystal would leave this path. It may fail there, or turn into a less symmetric form that carries more, which wasn't followed. In r²SCAN there is no peak. The stress hadn't clearly fallen at a strain of 30.0%, where the path was ended. Its highest was 158.2 GPa. In PBEsol there is no peak. The stress hadn't clearly fallen at a strain of 30.0%, where the path was ended. Its highest was 162.6 GPa. In RPBE there is no peak. The stress hadn't clearly fallen at a strain of 30.0%, where the path was ended. Its highest was 150.7 GPa."}, {"member": "compression along [1 1 1]", "r2SCAN": 20.0, "PBEsol": 20.0, "RPBE": 20.0}, {"member": "shear on (0 0 1) along [1 0 0]", "r2SCAN": 30.4, "PBEsol": 31.5, "RPBE": 28.0}, {"member": "shear on (0 0 1) along [1 1 0]", "r2SCAN": 28.0, "PBEsol": 31.5, "RPBE": 28.0}, {"member": "shear on (1 1 0) along [0 0 1]", "note": "In r²SCAN the path becomes unstable at about 34.5% strain and 47.6 GPa, which is 92% of its highest stress, by a soft phonon at q = (0.5, -0.5, 0). Beyond that the crystal would leave this path. It may fail there, or turn into a less symmetric form that carries more, which wasn't followed.", "r2SCAN": 42.0, "PBEsol": 40.9, "RPBE": 40.2}, {"member": "shear on (1 1 0) along [1 -1 0]", "note": "In r²SCAN the path becomes unstable at about 12.0% strain and 22.5 GPa, which is 85% of its highest stress, by a soft phonon at q = (1, 0, 0). Beyond that the crystal would leave this path. It may fail there, or turn into a less symmetric form that carries more, which wasn't followed.", "r2SCAN": 18.8, "PBEsol": 17.5, "RPBE": 17.5}, {"member": "shear on (1 1 1) along [-1 -1 2]", "note": "In r²SCAN the path becomes unstable at about 19.9% strain and 25.7 GPa, which is 97% of its highest stress, by a soft phonon at q = (0.5, 0, 0.5). Beyond that the crystal would leave this path. It may fail there, or turn into a less symmetric form that carries more, which wasn't followed.", "r2SCAN": 22.8, "PBEsol": 24.5, "RPBE": 21.0}, {"member": "shear on (1 1 1) along [1 -1 0]", "r2SCAN": 24.5, "PBEsol": 24.5, "RPBE": 24.5}, {"member": "shear on (1 1 1) along [1 1 -2]", "note": "In r²SCAN the path becomes unstable at about 26.3% strain and 36.2 GPa, which is 88% of its highest stress, by a soft phonon at q = (0.5, -0.5, 0). Beyond that the crystal would leave this path. It may fail there, or turn into a less symmetric form that carries more, which wasn't followed.", "r2SCAN": 45.5, "PBEsol": 45.5, "RPBE": 42.0}, {"member": "uniaxial strain normal to (1 0 0)", "note": "In r²SCAN the path becomes unstable at about 10.7% strain and 31.2 GPa, which is 95% of its highest stress, by a soft phonon at q = (1, 0, 0). Beyond that the crystal would leave this path. It may fail there, or turn into a less symmetric form that carries more, which wasn't followed.", "r2SCAN": 15.0, "PBEsol": 13.4, "RPBE": 13.1}, {"member": "uniaxial strain normal to (1 1 0)", "note": "In r²SCAN the path becomes unstable at about 15.2% strain and 42.1 GPa, which is 87% of its highest stress, by a soft phonon at q = (0.5, -0.5, 0). Beyond that the crystal would leave this path. It may fail there, or turn into a less symmetric form that carries more, which wasn't followed.", "r2SCAN": 27.0, "PBEsol": 27.0, "RPBE": 27.0}, {"member": "uniaxial strain normal to (1 1 1)", "note": "In r²SCAN the path becomes unstable at about 16.2% strain and 51.7 GPa, which is 60% of its highest stress, by a soft phonon at q = (0, 0.5, -0.5). Beyond that the crystal would leave this path. It may fail there, or turn into a less symmetric form that carries more, which wasn't followed.", "r2SCAN": 45.0, "PBEsol": 45.0, "RPBE": 45.0}, {"member": "biaxial tension in (1 0 0)", "note": "In r²SCAN the path becomes unstable at about 8.0% strain and 29.7 GPa, which is 85% of its highest stress, by a soft phonon at q = (0, 0.5, -0.5). Beyond that the crystal would leave this path. It may fail there, or turn into a less symmetric form that carries more, which wasn't followed.", "r2SCAN": 14.0, "PBEsol": 14.0, "RPBE": 14.0}, {"member": "biaxial tension in (1 1 0)", "note": "In r²SCAN the path becomes unstable at about 9.8% strain and 36.2 GPa, which is 70% of its highest stress, by a soft phonon at q = (0, 0.5, -0.5). Beyond that the crystal would leave this path. It may fail there, or turn into a less symmetric form that carries more, which wasn't followed.", "r2SCAN": 26.0, "PBEsol": 24.0, "RPBE": 24.0}, {"member": "biaxial tension in (1 1 1)", "note": "In r²SCAN the path becomes unstable at about 11.2% strain and 38.8 GPa, which is 83% of its highest stress, by a soft phonon at q = (0, 0.5, -0.5). Beyond that the crystal would leave this path. It may fail there, or turn into a less symmetric form that carries more, which wasn't followed.", "r2SCAN": 17.2, "PBEsol": 17.0, "RPBE": 18.0}, {"member": "hydrostatic tension", "note": "In r²SCAN the path becomes unstable at about 6.8% strain and 33.7 GPa, which is 76% of its highest stress, by a soft phonon at q = (0, 0.5, -0.5). Beyond that the crystal would leave this path. It may fail there, or turn into a less symmetric form that carries more, which wasn't followed.", "r2SCAN": 16.0, "PBEsol": 16.0, "RPBE": 16.0}], "agreement": {"margin": 2.0, "all methods": {"on_each_member's_sign": {"agree": 22, "disagree": 0}, "on_each_pair's_order": {"agree": 189, "disagree": 0, "too_close_to_tell": 42}}, "PBEsol against r2SCAN": {"on_each_member's_sign": {"agree": 22, "disagree": 0}, "on_each_pair's_order": {"agree": 197, "disagree": 0, "too_close_to_tell": 34}, "mean_difference": 0.264, "mean_absolute_difference_as_percent_of_the_mean_size": 3.2, "mean_absolute_difference_in_changes_between_members_as_percent_of_their_mean_size": 11.3}, "RPBE against r2SCAN": {"on_each_member's_sign": {"agree": 22, "disagree": 0}, "on_each_pair's_order": {"agree": 193, "disagree": 0, "too_close_to_tell": 38}, "mean_difference": -1.05, "mean_absolute_difference_as_percent_of_the_mean_size": 4.3, "mean_absolute_difference_in_changes_between_members_as_percent_of_their_mean_size": 13.8}}}]}